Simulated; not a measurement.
{"property": "local vibrational modes of a defect", "host": "wurtzite AlN", "formula": "AlN", "defect": "S on a site of N paired with Si on a site of Al", "symbol": "S_N–Si_Al", "charge": "0", "space_group_of_the_host": "P6_3mc", "series": ["Local modes of Si on a site of Al paired with another defect, in wurtzite AlN", "Local modes of S_N–Si_Al in wurtzite AlN, by charge", "Local modes of S_N–Si_Al(0) across hosts"], "method": "Every value is calculated by DFT, and not measured, in the plane-wave PAW program VASP 6.6.1, and is in the meta-GGA r²SCAN unless it's under another method's name. The cell has 72 sites, on the lattice of r²SCAN in our DFT code, with one mean-value k-point, a cutoff of 500 eV and the PAW files Al, N_GW_new, S_GW and Si. Each run began with a rough one in PBEsol. The form and spin that it starts from were the lowest at this charge in HSE06, in a search of many sites, shapes and spins in our DFT code, on an earlier build, in which this charge is stable for some Fermi levels. That leaves out states whose carrier spreads into the host's bands. Such a search misses a lower form in about 4% of cases. r²SCAN relaxed that start, and moved the light atom (Si#1) by ±0.02 Å along three axes. The other force constants began as the perfect supercell's in r²SCAN, with guessed springs for new bonds. Those that a local mode needs were then calculated, by further moves along it, until at least 95% of it lay along calculated moves. That analysis is by our own code. To compare methods, the screened hybrid HSE06 and the GGAs PBEsol and RPBE were each set to relax the defect in that cell, and to move one light atom there along its stiffest axis. All keep that one lattice. Each method's own would change its values. There is no dispersion term, spin–orbit coupling, temperature or zero-point expansion of the lattice.", "lab_check": "For modes of heavier atoms, r²SCAN passed a check against 45 measured lines in semiconductors, with none in an oxide. It found no mode for one. Its harmonic values of the rest were 2.0% off on average and 9% at worst, and its changes between defects in one host were 8% off, with the right sign in 269 of the 270 that were over 3%. HSE06 was about 2% off, and PBEsol and RPBE 3 to 4% too low. Over both H and heavier atoms, 45 isotope shifts were 4.6% off. Most of the measured lines were read in abstracts, reviews and tables, and no mode in a gap of the host's bands was among them.", "known_error": "In 95 defects in oxides, nitrides and other crystals with wide gaps, a cell of about twice this size changed local modes by 0.5% on average and 2.6% at most, but for one that relaxed otherwise. A 2×2×2 k-mesh changed those of about 120 defects by 0.2% on average and 3% at most. Harder PAW files at 950 eV changed 115 defects' modes by 0.5% on average and 7% at most. Moving every atom changed three defects' by at most 0.2%. A mode near a band's edge can count as local in one cell and not in another, and one can be missed if it's weakly localised, above all in a gap, or if it lies mostly on a displaced neighbour. Under 1,000 cm⁻¹ HSE06's values, which come from its forces, are now and then rough. ", "definitions": "A local mode here lies outside the perfect crystal's phonon bands (over 1% above their top, or in a gap and 2.5% clear of them), and has at least 30% of its kinetic energy on the light atoms and their neighbours. The defect's other atoms may have modes of their own, which are given apart, and only where they were calculated and lie over 2% above the bands. The point group is that of the atoms within about 3 Å of the defect, to 0.05 Å. Modes that it makes degenerate are given as one, at their mean, since the cell's shape and its k-points can split them, and can lower the point group too. Wavenumbers are harmonic unless they're called anharmonic, and are for each element's commonest isotope. Whether a mode shows in infrared absorption or Raman scattering isn't calculated. A light atom's force constants and own wavenumbers are with every other atom held, along its three principal axes, and aren't lines of a spectrum. Its quartiles are those of the wavenumbers among which its kinetic energy along that axis is shared once all atoms move. Inside the host's bands these are rough, since they rest mostly on the perfect crystal's force constants, and are no sharp lines. A small v is a vacancy.", "structure_in_r²SCAN": {"shape": "One S lies on a 4-fold site of N, with 3 Al at 2.20 to 2.23 Å and 1 Si at 2.48 Å. One Si lies 0.76 Å from a 4-fold site of Al, with 3 N at 1.81 to 1.82 Å, 2 Al at 2.42 Å and 1 S at 2.48 Å. Those two atoms are 2.48 Å apart.", "point_group": "C1, but within 0.15 Å of Cs", "atoms_Å": {"Si#1": "0.000 0.000 0.000", "N#2": "-0.689 1.434 -0.871", "N#3": "0.903 -1.308 -0.872", "N#4": "-0.600 -0.345 1.687", "Al#5": "0.989 2.198 -0.164", "Al#6": "2.401 -0.237 -0.161", "S#7": "-2.031 -1.188 -0.787"}, "largest_force_left_eV/Å": 0.007}, "electrons_in_r²SCAN": {"net_spin_μB": 0, "least_gap_within_one_spin_at_the_k_point_eV": 2.29, "energies_of_other_net_spins_above_it_unrelaxed_eV": {"2 μB": 2.33}}, "top_of_the_host's_phonon_bands_in_r²SCAN": "898 cm⁻¹, from the force constants of a perfect cell of 160 sites. Those lack the long-range field of the longest longitudinal optical waves, which may lie higher, or in a gap. Without that field a gap among the optical bands can also close, and a mode in it then isn't listed.", "local_modes": "In r²SCAN none was found about Si#1, whose motion is shared among the host's own modes, or only weakly localised.", "light_atoms_in_r²SCAN": [{"atom": "Si#1", "neighbours_Å": {"N#3": 1.813, "N#2": 1.813, "N#4": 1.824, "Al#5": 2.416, "Al#6": 2.418, "S#7": 2.482}, "principal_axes": [{"axis": "0.51 -0.86 -0.02", "force_constant_eV/Å²": 27.6, "own_wavenumber_cm⁻¹": 518, "quartiles_cm⁻¹": [320, 430, 580]}, {"axis": "-0.47 -0.30 0.83", "force_constant_eV/Å²": 26.1, "own_wavenumber_cm⁻¹": 504, "quartiles_cm⁻¹": [310, 430, 560]}, {"axis": "0.72 0.41 0.56", "force_constant_eV/Å²": 18.9, "own_wavenumber_cm⁻¹": 429, "quartiles_cm⁻¹": [240, 390, 480]}]}], "own_wavenumber_of_Si#1_along_its_stiffest_axis": {"by_method_cm⁻¹": {"r²SCAN": 518, "HSE06": 526, "PBEsol": 512, "RPBE": 512}, "methods'_range_as_%_of_their_mean": 2.8}, "bonds_by_method_Å": {"mean from Si#1 to N#3, N#2 and N#4": {"r²SCAN": 1.817, "HSE06": 1.812, "PBEsol": 1.818, "RPBE": 1.82}}, "host_crystal": {"primitive_cell_Å": ["3.1071 0.0000 0.0000", "-1.5536 2.6908 0.0000", "0.0000 0.0000 4.9789"], "supercell_matrices": {"72 sites": [[-3, -1, -1], [3, 1, -1], [0, -3, 1]]}}, "run_times": ["r²SCAN relaxation, force constants and local modes, in VASP, in the small cell (72 atoms): 2,955 s on 16 vCPUs (Intel Xeon).", "HSE06 relaxation and displacements, in VASP, in the small cell (72 atoms): 437 s on 16 vCPUs (Intel Xeon).", "PBEsol relaxation and displacements, in VASP, in the small cell (72 atoms): 147 s on 16 vCPUs (Intel Xeon).", "RPBE relaxation and displacements, in VASP, in the small cell (72 atoms): 140 s on 16 vCPUs (Intel Xeon).", "r²SCAN single point at another spin, in VASP, in the small cell (72 atoms): 69 s on 16 vCPUs (Intel Xeon)."]}